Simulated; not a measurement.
{"formula": "Cs6PoO6", "space_group": "R-3", "property": "orbital make-up of the electronic states", "method": {"name": "r²SCAN, with Löwdin's projections of the states", "program": "our DFT code", "known_error": "In our tests on 61 crystals, our DFT code and VASP agreed within 0.05 eV on a centre and 1 point on a share nine times in ten, but another choice of orbitals often changes a share by 10 to 60% of itself, and typically moves a centre by 0.1 eV, or by 0.3 for an early metal's d and 0.7 for a metal's p."}, "notes": ["Our DFT code projects the states on free atoms' orbitals, made orthogonal by Löwdin's method, and our own script averages over energy, so counts and shares are approximate.", "A shell's centre is the mean energy of the middle 80% of its filled states, over all its element's atoms, and its marks are the means around their 10% and 90% points. Its count includes its share of the bonds, so a formally empty shell has one too.", "What a shell has below the lowest energy that is counted, as in the 2s bands of N, O and F, is left out, so its count can be short.", "Energies are from the valence-band top, and states are counted down to −12 eV, or −17 for Cs 5p. A shell may have gaps between its marks, so its centre is a mean and needn't be a level. Weight in a distant band can pull a mark far out, and the centre too.", "The shares of the highest filled and the lowest empty state are means over any states that are degenerate with them. Those within 0.3 eV can differ, since a flatter band nearby can outweigh that state.", "The empty d shell of Cs isn't projected on, so the other atoms' shares take in part of that weight.", "These states are calculated without spin–orbit coupling, which would split Cs 5p and Po 6p.", "The remaining notes are on the crystal's structure and ground state.", "Nearly all the compounds of Po from which the hull is built are copies of like elements' compounds, so a missing competing phase is likelier than usual."], "caution": "Some of these results are doubtful; see the notes after them.", "structure": {"cell": {"a": 10.699, "c": 9.771}, "sites": [["Cs", "18f", 0.0465, 0.2455, 0.6699], ["Po", "3a", 0, 0, 0], ["O", "18f", 0.0281, 0.1721, 0.1236]], "relaxed_in": "r²SCAN", "starting_structure": "a guess, made by putting other elements into another crystal's structure, with its cell estimated from like compounds, by learned potentials and a fit to DFT's volumes"}, "values": {"filled_shells": {"Cs 5p": {"electrons_per_atom": 5.9, "centre_eV": -8.01, "lower_mark_eV": -8.8, "upper_mark_eV": -7.5}, "Po 6p": {"electrons_per_atom": 1.4, "centre_eV": -3.6, "lower_mark_eV": -3.7, "upper_mark_eV": -3.5}, "O 2p": {"electrons_per_atom": 5.2, "centre_eV": -0.97, "lower_mark_eV": -3.9, "upper_mark_eV": -0.1}}, "shares_within_0.3_eV_of_the_valence_band_top_percent": {"O 2p": 95, "the rest": 5}, "shares_within_0.3_eV_of_the_conduction_band_bottom_percent": {"O 2p": 45, "the rest": 55}, "shares_of_the_highest_filled_state_percent": {"O 2p": 96, "the rest": 4}, "shares_of_the_lowest_empty_state_percent": {"O 2p": 37, "the rest": 63}}, "ground_state": {"method": "r²SCAN", "program": "our DFT code", "energy_above_hull_meV_per_atom": 0, "magnetic_order": "none"}, "notes_on_the_results": {"notes": ["The highest energy at which Cs 5p holds most of the states is −7.28 eV, and the next band begins 3.55 eV above that.", "The rest of the states lies in shells that aren't named, such as most elements' outer s, or in no orbital, as between the atoms. At the conduction-band bottom it is so large that the named shells are a poor description. Most metals' empty p shells aren't projected on, so their neighbours' counts and shares take in part of that weight.", "The remaining notes are on the crystal's structure and ground state.", "Spin–orbit coupling narrows the gap in r²SCAN little, if at all. In our tests on such compounds of Pb, Bi or Po, that gap was typically 20 to 30% narrower than HSE06's, which may itself be too wide."]}, "run_times": {"this_property": ["Our DFT code, r²SCAN single point with density of states (13 atoms, 4×4×4 k-mesh, 9×9×9 k-mesh for the density of states): 30 s on 16 vCPUs (Intel Xeon)."]}}